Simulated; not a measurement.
{"material": "Imma Zn₂SnO₄(010) [spinel (110)] on P2₁/m TiS₃(001)", "family": "junctions of semiconductors and insulators", "design": {"substrate": "TiS3", "film": "Zn2SnO4", "fit": 1}, "method": "One abrupt interface between two stoichiometric slabs in vacuum, at 0 K, with the film strained to the substrate. Indices are on the axes of each space group's standard setting. Each crystal was relaxed beforehand in r²SCAN+rVV10 in VASP. The learned potential PET-MAD ranked its faces and endings, and with D3 chose the arrangement, and but for magnetic metals and some other magnets set the film's thinning and inner displacements and each slab's far face, which DFT holds as they are. r²SCAN+rVV10 in our DFT code (PAW, 480 eV, dipole correction) relaxed up to 6 Å on each side of the interface, and the same atoms of each slab alone, for up to three pairs of endings. The values are those of the pair with the highest work of separation less the cost of its two cuts, which is the potential's less what the bare slabs gain in DFT. Band edges are those of the unstrained bulk crystals in HSE06, plus any spin–orbit shift from r²SCAN in VASP, lined up by the atoms' potentials in each slab's middle, and followed to the interface along any field there.", "check_against_measurements": {"summary": "The valence offsets were compared with published measurements on 103 pairs, whatever face was measured, and the conduction offsets on 40, many of them derived from measured gaps. They were 0.91 and 0.93 eV off (root mean square). Half of the valence offsets were within 0.38 eV, but 19 missed by over 1 eV, and the worst by 3.9 eV. Sorted afterwards, those with a face that is said to be made neutral by a partly filled plane, or with a warning of a field, did no better than predicting no change, and those with a gap of over 6 eV were about 1.2 eV off. The work and the dipole are unchecked. About a fifth of the library was added after this comparison: most of its magnets, ordered alloys and semimetals, every crystal of over 24 atoms, and those with Pr, Nd or a noble gas.", "properties": {"valence offset": {"bar": "missed, with a mean error in a change of 0.92 eV, against a bar of 0.35 and 1.76 for predicting no change", "least_change_taken_as_resolved": "0.95 eV"}, "conduction offset": {"bar": "missed, with a mean error in a change of 0.70 eV, against a bar of 0.35 and 1.42 for predicting no change", "least_change_taken_as_resolved": "0.95 eV"}}}, "known_limit": "Our DFT code often warns that a k-mesh, which is shifted off Γ, lacks the crystal's symmetry. For 107 bulk crystals with that warning, the HSE06 gaps were within 0.1 eV of VASP's. Its effect on the slabs is untested.", "warnings": ["Zn₂SnO₄ is a small ordered cell, which stands for a crystal whose mixed atoms are usually disordered. Its gap and band edges may differ from a random one's by a few tenths of an eV.", "Nothing tests how far the two crystals would react in time, or whether this interface could be grown. Other faces, endings or oxygen contents can give very different values."], "substrate": {"formula": "TiS3", "space_group": "P2_1/m", "lattice_lengths_A": [4.988, 3.403, 8.81], "face": "(001)", "cells_in_the_ending": 1, "outer_planes_before_relaxing": "S₂, Ti at 1.5 Å, S at 2.4 Å", "on_the_relaxed_bare_face": "each element's outermost atom lies at a depth of 0.0 Å for S and 1.5 Å for Ti", "hse06_gap_eV": 1.09, "r2scan_rvv10_gap_without_spin_orbit_coupling_eV": 0.49, "spin_orbit_coupling_included": false, "bare_ionisation_energy_eV": 5.85, "bare_electron_affinity_eV": 4.76}, "film": {"formula": "Zn2SnO4", "space_group": "Imma", "lattice_lengths_A": [5.984, 6.236, 8.66], "face": "(010)", "cells_in_the_ending": 1, "outer_planes_before_relaxing": "Sn₂O₄, Zn₄O₄ at 1.7 Å", "on_the_relaxed_bare_face": "each element's outermost atom lies at a depth of 0.0 Å for O, 0.2 Å for Sn and 1.4 Å for Zn", "note": "The lattice lengths are the unstrained crystal's, and the bare levels the strained film's.", "hse06_gap_eV": 2.82, "r2scan_rvv10_gap_without_spin_orbit_coupling_eV": 1.53, "spin_orbit_coupling_included": true, "bare_ionisation_energy_eV": 7.07, "bare_electron_affinity_eV": 4.26}, "fit": "1 cell of Zn₂SnO₄(010) on 3 of TiS₃(001), with [100] along [1-10], in 50.9 Å² and 184 atoms; the film is strained by +1.6% and −3.2% in the plane and +1.0% along its normal", "values": {"valence_offset_eV": -0.43, "conduction_offset_eV": 1.3, "work_of_separation_J_per_m2": 0.46, "shortest_distance_across_A": 2.88, "interface_dipole_eV": 0.8, "alignment": "straddling (type I), with the lower conduction edge in TiS₃ and the higher valence edge in TiS₃"}, "standard_errors": {}, "definitions": {"valence_offset_eV": "The film's valence edge less the substrate's.", "conduction_offset_eV": "The film's conduction edge less the substrate's.", "work_of_separation_J_per_m2": "The energy to part the interface into two relaxed slabs, with the film still strained.", "shortest_distance_across_A": "The shortest distance between an atom of the substrate and one of the film.", "interface_dipole_eV": "How far joining raises the film's levels against the substrate's, from where a common vacuum level puts them."}, "search": ["the learned potential PET-MAD, with D3's dispersion, relaxed 32 placings of 2 pairs of endings, and has a work of separation of 0.47 J/m² for this one", "TiS₃ ends, before relaxing and in one cell of its face, in S₂, Ti at 1.5 Å, S at 2.4 Å", "Zn₂SnO₄ ends, before relaxing and in one cell of its face, in Sn₂O₄, Zn₄O₄ at 1.7 Å", "Zn₂SnO₄'s indices are on its ordered cell's axes, and its (010) is the (110) face of its parent spinel"], "other_endings": ["in the same DFT with Zn₂SnO₄ ending in Zn₄O₄, Sn₂O₄ at 1.6 Å, which ranks 0.06 J/m² behind: valence offset −0.81 eV, conduction offset +0.92 eV, dipole +0.45 eV and work of separation 0.40 J/m², with a bare ionisation energy of 7.11 eV for Zn₂SnO₄ and Zn–S nearest across (its joined cell's furthest atom, of Zn, moved 0.66 Å)"], "bonding": "shortest distance across 2.88 Å (Sn–S, the film's atom first); contacts within 1.17 times their covalent radii and 0.7 Å of both atoms' shortest: none", "structure": {"cell_A": [[3.403, 4.988, 0.0], [-6.806, 4.988, 0.0], [0.0, 0.0, 64.0]], "symbols": "S S Ti S S Ti S S S S Ti S S Ti S S S S Ti S S Ti S S S S Ti S S Ti S S S S Ti S S Ti S S S S Ti S S Ti S S S S Ti S S Ti S S S S Ti S S Ti S S S S Ti S S Ti S S Zn Zn Zn Zn O O O O O O Sn Sn O O Zn Zn Zn Zn O O O O O O Sn Sn O O Zn Zn Zn Zn O O O O O O Sn Sn O O Zn Zn Zn Zn O O O O O O Sn Sn O O Zn Zn Zn Zn O O O O O O Sn Sn O O Zn Zn Zn Zn O O O O O O Sn Sn O O Zn Zn Zn Zn O O O O O O Sn Sn O O Zn Zn Zn Zn O O O O O O Sn Sn O O", "substrate_atoms": 72, "positions_from_the_learned_potential_A": [[-5.95, 4.88, 7.32], [-2.56, 6.91, 7.32], [-0.85, 5.89, 8.82], [-4.25, 3.4, 9.72], [-2.55, 5.89, 10.58], [-2.55, 8.38, 11.48], [-0.85, 7.36, 12.97], [-4.25, 4.4, 12.99], [-2.55, 6.02, 16.03], [-2.55, 8.05, 16.06], [-0.85, 7.02, 17.54], [-4.25, 4.53, 18.44], [-2.55, 7.02, 19.32], [-5.96, 4.53, 20.21], [-4.25, 3.51, 21.7], [-0.85, 5.53, 21.73], [-2.55, 7.16, 24.76], [-2.55, 9.18, 24.79], [-4.25, 3.17, 26.28], [-0.86, 5.65, 27.16], [-2.55, 8.16, 28.05], [-2.52, 5.64, 28.95], [-4.26, 4.62, 30.41], [-0.84, 6.66, 30.4], [0.86, 4.88, 7.32], [0.84, 1.92, 7.32], [-4.25, 5.89, 8.82], [-4.25, 8.39, 9.72], [-5.95, 5.89, 10.58], [0.85, 3.39, 11.48], [-4.25, 7.36, 12.97], [2.55, 4.4, 12.99], [-5.96, 6.02, 16.03], [0.85, 3.06, 16.06], [-4.25, 7.02, 17.54], [2.55, 4.53, 18.44], [0.85, 2.03, 19.32], [0.85, 4.53, 20.21], [-4.25, 8.49, 21.7], [-4.25, 5.53, 21.73], [0.85, 2.17, 24.76], [0.85, 4.2, 24.79], [-4.25, 8.16, 26.28], [-4.24, 5.67, 27.18], [0.85, 3.16, 28.05], [-5.95, 5.69, 28.93], [2.58, 4.64, 30.35], [-4.2, 6.65, 30.51], [-2.55, 4.88, 7.32], [-2.56, 1.92, 7.32], [-0.85, 0.9, 8.82], [-0.85, 3.4, 9.72], [0.85, 5.89, 10.58], [-2.55, 3.39, 11.48], [-0.85, 2.37, 12.97], [-0.85, 4.4, 12.99], [0.85, 6.02, 16.03], [-2.55, 3.06, 16.06], [-0.85, 2.03, 17.54], [-0.85, 4.53, 18.44], [-2.55, 2.03, 19.32], [-2.55, 4.53, 20.21], [-0.85, 3.51, 21.7], [2.55, 5.53, 21.73], [-2.55, 2.17, 24.76], [-2.55, 4.2, 24.79], [-0.85, 3.17, 26.28], [-0.84, 0.68, 27.17], [-2.55, 3.16, 28.04], [0.83, 5.65, 28.91], [-0.83, 4.63, 30.44], [-0.92, 1.68, 30.45], [2.66, 4.58, 56.44], [0.96, 2.08, 56.48], [-0.5, 4.97, 56.25], [-4.39, 4.18, 56.25], [-2.64, 8.39, 56.67], [1.15, 5.74, 56.67], [-4.26, 6.0, 56.68], [-0.63, 3.14, 56.68], [0.04, 0.89, 55.14], [1.88, 3.27, 55.14], [-1.63, 2.09, 55.25], [-3.26, 7.06, 55.25], [-3.24, 3.28, 55.04], [-1.65, 5.86, 55.04], [-2.45, 4.57, 53.54], [-0.74, 7.07, 53.54], [-5.91, 5.21, 53.52], [1.02, 3.93, 53.52], [-0.84, 3.24, 53.6], [-4.05, 5.91, 53.6], [1.0, 5.94, 53.59], [-2.48, 8.19, 53.59], [-1.66, 5.87, 52.11], [-3.23, 3.28, 52.11], [-3.3, 7.07, 52.02], [-1.59, 2.08, 52.02], [1.88, 3.28, 51.9], [0.04, 0.88, 51.9], [2.66, 4.58, 50.45], [0.96, 2.08, 50.44], [-0.86, 5.26, 50.44], [-4.03, 3.89, 50.44], [-2.51, 8.21, 50.45], [1.02, 5.92, 50.44], [-4.08, 5.92, 50.44], [-0.81, 3.23, 50.44], [0.04, 0.88, 48.99], [1.88, 3.28, 48.99], [-1.59, 2.08, 48.87], [-3.29, 7.07, 48.87], [-3.22, 3.28, 48.75], [-1.66, 5.87, 48.75], [-2.45, 4.58, 47.3], [-0.74, 7.07, 47.29], [-5.96, 5.26, 47.29], [1.08, 3.89, 47.29], [-0.8, 3.22, 47.3], [-4.09, 5.92, 47.29], [1.02, 5.92, 47.29], [-2.51, 8.22, 47.29], [-1.66, 5.87, 45.84], [-3.22, 3.28, 45.84], [-3.3, 7.07, 45.72], [-1.59, 2.08, 45.72], [1.88, 3.28, 45.6], [0.04, 0.88, 45.6], [2.66, 4.58, 44.15], [0.96, 2.08, 44.14], [-0.86, 5.26, 44.14], [-4.03, 3.89, 44.14], [-2.51, 8.21, 44.15], [1.02, 5.92, 44.14], [-4.08, 5.92, 44.14], [-0.81, 3.23, 44.14], [0.04, 0.88, 42.69], [1.88, 3.28, 42.69], [-1.59, 2.08, 42.57], [-3.29, 7.07, 42.57], [-3.22, 3.28, 42.45], [-1.66, 5.87, 42.45], [-2.45, 4.58, 41.0], [-0.74, 7.07, 40.99], [-5.96, 5.26, 40.99], [1.08, 3.89, 40.99], [-0.8, 3.22, 41.0], [-4.09, 5.92, 40.99], [1.02, 5.92, 40.99], [-2.51, 8.22, 40.99], [-1.66, 5.87, 39.54], [-3.22, 3.28, 39.54], [-3.3, 7.07, 39.42], [-1.59, 2.08, 39.42], [1.88, 3.28, 39.3], [0.04, 0.88, 39.3], [2.66, 4.58, 37.85], [0.96, 2.08, 37.83], [-0.88, 5.26, 37.82], [-4.01, 3.89, 37.82], [-2.48, 8.2, 37.86], [0.99, 5.94, 37.86], [-4.06, 5.91, 37.86], [-0.83, 3.24, 37.86], [-0.02, 0.91, 36.45], [1.93, 3.25, 36.44], [-1.67, 2.12, 36.29], [-3.22, 7.03, 36.29], [-3.28, 3.31, 36.07], [-1.61, 5.84, 36.08], [-2.45, 4.57, 34.51], [-0.75, 7.07, 34.42], [-5.99, 5.19, 34.84], [1.09, 3.95, 34.83], [-0.76, 3.26, 34.78], [-4.14, 5.89, 34.79], [1.04, 5.92, 34.71], [-2.54, 8.21, 34.71], [-2.01, 6.07, 33.12], [-2.89, 3.07, 33.1], [-3.65, 7.16, 33.24], [-1.26, 1.98, 33.24], [1.72, 3.43, 33.08], [0.27, 0.84, 33.11]], "relaxed_positions_A": [[-5.95, 4.88, 7.32], [-2.56, 6.91, 7.32], [-0.85, 5.89, 8.82], [-4.25, 3.4, 9.72], [-2.55, 5.89, 10.58], [-2.55, 8.38, 11.48], [-0.85, 7.36, 12.97], [-4.25, 4.4, 12.99], [-2.55, 6.02, 16.03], [-2.55, 8.05, 16.06], [-0.85, 7.02, 17.54], [-4.25, 4.53, 18.44], [-2.55, 7.02, 19.32], [-5.96, 4.53, 20.21], [-4.25, 3.51, 21.7], [-0.85, 5.53, 21.73], [-2.55, 7.16, 24.76], [-2.55, 9.18, 24.79], [-4.25, 3.17, 26.28], [-0.86, 5.65, 27.16], [-2.55, 8.16, 28.05], [-2.53, 5.64, 28.96], [-4.25, 4.63, 30.43], [-0.85, 6.67, 30.42], [0.86, 4.88, 7.32], [0.84, 1.92, 7.32], [-4.25, 5.89, 8.82], [-4.25, 8.39, 9.72], [-5.95, 5.89, 10.58], [0.85, 3.39, 11.48], [-4.25, 7.36, 12.97], [2.55, 4.4, 12.99], [-5.96, 6.02, 16.03], [0.85, 3.06, 16.06], [-4.25, 7.02, 17.54], [2.55, 4.53, 18.44], [0.85, 2.03, 19.32], [0.85, 4.53, 20.21], [-4.25, 8.49, 21.7], [-4.25, 5.53, 21.73], [0.85, 2.17, 24.76], [0.85, 4.2, 24.79], [-4.25, 8.16, 26.28], [-4.25, 5.67, 27.18], [0.85, 3.16, 28.05], [-5.95, 5.68, 28.93], [2.58, 4.64, 30.36], [-4.24, 6.66, 30.5], [-2.55, 4.88, 7.32], [-2.56, 1.92, 7.32], [-0.85, 0.9, 8.82], [-0.85, 3.4, 9.72], [0.85, 5.89, 10.58], [-2.55, 3.39, 11.48], [-0.85, 2.37, 12.97], [-0.85, 4.4, 12.99], [0.85, 6.02, 16.03], [-2.55, 3.06, 16.06], [-0.85, 2.03, 17.54], [-0.85, 4.53, 18.44], [-2.55, 2.03, 19.32], [-2.55, 4.53, 20.21], [-0.85, 3.51, 21.7], [2.55, 5.53, 21.73], [-2.55, 2.17, 24.76], [-2.55, 4.2, 24.79], [-0.85, 3.17, 26.28], [-0.85, 0.68, 27.17], [-2.55, 3.16, 28.05], [0.83, 5.65, 28.93], [-0.83, 4.64, 30.47], [-0.9, 1.68, 30.45], [2.65, 4.59, 56.47], [0.95, 2.1, 56.51], [-0.51, 4.98, 56.27], [-4.39, 4.2, 56.27], [-2.64, 8.41, 56.69], [1.14, 5.76, 56.69], [-4.26, 6.02, 56.71], [-0.64, 3.16, 56.71], [0.03, 0.91, 55.16], [1.87, 3.28, 55.17], [-1.63, 2.1, 55.28], [-3.27, 7.08, 55.28], [-3.25, 3.3, 55.06], [-1.65, 5.88, 55.06], [-2.45, 4.59, 53.56], [-0.75, 7.08, 53.57], [-5.92, 5.23, 53.54], [1.02, 3.95, 53.54], [-0.85, 3.25, 53.62], [-4.05, 5.93, 53.62], [0.99, 5.96, 53.62], [-2.49, 8.21, 53.62], [-1.66, 5.88, 52.14], [-3.24, 3.29, 52.14], [-3.3, 7.08, 52.05], [-1.6, 2.1, 52.04], [1.87, 3.29, 51.93], [0.03, 0.9, 51.93], [2.65, 4.59, 50.47], [0.95, 2.1, 50.47], [-0.87, 5.27, 50.47], [-4.03, 3.91, 50.47], [-2.51, 8.23, 50.47], [1.01, 5.94, 50.47], [-4.09, 5.94, 50.47], [-0.81, 3.24, 50.47], [0.03, 0.9, 49.01], [1.87, 3.29, 49.01], [-1.6, 2.1, 48.9], [-3.3, 7.08, 48.89], [-3.23, 3.29, 48.78], [-1.67, 5.89, 48.78], [-2.45, 4.59, 47.32], [-0.75, 7.08, 47.32], [-5.97, 5.27, 47.32], [1.07, 3.91, 47.32], [-0.81, 3.24, 47.32], [-4.09, 5.94, 47.32], [1.02, 5.94, 47.32], [-2.51, 8.23, 47.32], [-1.67, 5.89, 45.86], [-3.23, 3.29, 45.86], [-3.3, 7.08, 45.75], [-1.6, 2.1, 45.74], [1.87, 3.29, 45.63], [0.03, 0.9, 45.63], [2.65, 4.59, 44.17], [0.95, 2.1, 44.17], [-0.87, 5.27, 44.17], [-4.03, 3.91, 44.17], [-2.51, 8.23, 44.17], [1.01, 5.94, 44.17], [-4.09, 5.94, 44.17], [-0.81, 3.24, 44.17], [0.03, 0.9, 42.71], [1.87, 3.29, 42.71], [-1.6, 2.1, 42.6], [-3.3, 7.08, 42.59], [-3.23, 3.29, 42.48], [-1.67, 5.89, 42.48], [-2.45, 4.59, 41.02], [-0.75, 7.08, 41.02], [-5.97, 5.27, 41.02], [1.07, 3.91, 41.02], [-0.81, 3.24, 41.02], [-4.09, 5.94, 41.02], [1.02, 5.94, 41.02], [-2.51, 8.23, 41.02], [-1.67, 5.89, 39.56], [-3.23, 3.29, 39.56], [-3.3, 7.08, 39.45], [-1.6, 2.1, 39.44], [1.87, 3.29, 39.33], [0.03, 0.9, 39.33], [2.65, 4.59, 37.89], [0.95, 2.1, 37.86], [-0.88, 5.27, 37.85], [-4.01, 3.91, 37.85], [-2.48, 8.21, 37.89], [0.98, 5.96, 37.88], [-4.06, 5.92, 37.88], [-0.84, 3.26, 37.88], [-0.03, 0.93, 36.47], [1.94, 3.26, 36.47], [-1.68, 2.14, 36.33], [-3.22, 7.04, 36.33], [-3.28, 3.33, 36.09], [-1.61, 5.86, 36.09], [-2.45, 4.59, 34.54], [-0.75, 7.09, 34.45], [-5.98, 5.21, 34.88], [1.08, 3.97, 34.87], [-0.76, 3.27, 34.81], [-4.14, 5.92, 34.81], [1.04, 5.94, 34.74], [-2.54, 8.23, 34.74], [-2.02, 6.1, 33.12], [-2.88, 3.08, 33.1], [-3.64, 7.2, 33.29], [-1.27, 1.99, 33.29], [1.71, 3.43, 33.1], [0.26, 0.84, 33.13]], "largest_force_eV_per_A": 0.059}, "run_times": ["structure search with the learned potential PET-MAD and D3 (184 atoms): 842 s on 16 vCPUs (AMD EPYC).", "r²SCAN+rVV10 potentials and edges of a bulk crystal in our DFT code, 2 runs (8 to 14 atoms): 4 to 10 s each on 16 vCPUs (AMD EPYC).", "HSE06 band edges of a bulk crystal in our DFT code, 2 runs (8 to 14 atoms): 6 to 15 s each on 16 vCPUs (AMD EPYC).", "r²SCAN+rVV10 relaxation of a slab in our DFT code, 5 runs (72 to 184 atoms): 76 to 618 s each on 16 vCPUs (AMD EPYC).", "r²SCAN+rVV10 single point of a slab in our DFT code, 5 runs (72 to 184 atoms): 48 to 461 s each on 16 vCPUs (AMD EPYC, Intel Xeon)."]}